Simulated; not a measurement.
{"formula": "V12AuSi3", "space_group": "Pmmm", "property": "Bader charges", "method": {"name": "r²SCAN, with Bader's analysis of the density", "program": "our DFT code", "known_error": "In our tests on over 100 crystals, our DFT code's and VASP's mean charges of an element differed by 0.01 e in the median, and by about 0.3 e at most, in perchlorates, where our DFT code's match a calculation with all the electrons."}, "notes": ["Sites are numbered by element in the order of the structure's list, and are given only where an element's atoms differ by 0.05 e or more.", "A Bader charge is not an oxidation state: in a salt it's usually smaller, and in an alloy it also counts how the atoms share the space.", "Our own script averages the atoms' charges, and gives any maximum of the density on a bond between two like atoms of a non-metal or metalloid to those atoms.", "Electrons between the atoms, as in an electride, count as an atom's unless the density has a maximum there.", "The values leave out spin–orbit coupling."], "caution": "The crystal's structure or ground state is in some doubt; see the notes after the results.", "structure": {"cell": {"a": 4.746, "b": 4.718, "c": 9.448}, "sites": [["V", "2m", 0, 0.2442, 0], ["V", "2n", 0, 0.2539, 0.5], ["V", "2s", 0.5, 0, 0.1269], ["V", "2s", 0.5, 0, 0.3705], ["V", "4x", 0.2466, 0.5, 0.2586], ["Au", "1f", 0.5, 0.5, 0], ["Si", "1h", 0.5, 0.5, 0.5], ["Si", "2q", 0, 0, 0.2534]], "relaxed_in": "r²SCAN", "starting_structure": "a guess, made by putting other elements into another crystal's structure, and relaxing or resizing it with learned potentials"}, "values": {"mean_charges_e": {"V": 0.54, "Au": -2.06, "Si": -1.48}, "charges_of_unlike_sites_e": {"V1": 0.56, "V2": 0.52, "V3": 0.62, "V4": 0.47, "V5": 0.53}, "mean_basin_volumes_Å3": {"V": 11.3, "Au": 21.7, "Si": 17.9}}, "ground_state": {"method": "r²SCAN", "program": "our DFT code", "energy_above_hull_meV_per_atom": 16, "magnetic_order": "antiferromagnetic"}, "notes_on_the_results": {"notes": ["The remaining notes are on the crystal's structure and ground state.", "DFT often gives a metal weak moments that the real one lacks, so this one's may not be real.", "In its magnetic order, a distortion strains the crystal by up to 0.2% and shifts atoms by up to 0.05 Å, which is averaged out in the structure that is given."]}, "run_times": {"this_property": ["Our DFT code, r²SCAN single point with Bader charges (16 atoms, 448 k-points, spin-polarised): 5.5 min on 16 vCPUs (AMD EPYC)."]}}